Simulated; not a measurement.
{"material": "F-43m GaP(110) on P2₁/c Pb₂O₃(100)", "family": "junctions of semiconductors and insulators", "design": {"substrate": "Pb2O3", "film": "GaP", "fit": 1}, "method": "One abrupt interface between two stoichiometric slabs in vacuum, at 0 K, with the film strained to the substrate. Indices are on the axes of each space group's standard setting. Each crystal was relaxed beforehand in r²SCAN+rVV10 in VASP. The learned potential PET-MAD ranked its faces and endings, and with D3 chose the arrangement, and but for magnetic metals and some other magnets set the film's thinning and inner displacements and each slab's far face, which DFT holds as they are. r²SCAN+rVV10 in our DFT code (PAW, 480 eV, dipole correction) relaxed up to 6 Å on each side of the interface, and the same atoms of each slab alone, for up to three pairs of endings. The values are those of the pair with the highest work of separation less the cost of its two cuts, which is the potential's less what the bare slabs gain in DFT. Band edges are those of the unstrained bulk crystals in HSE06, plus any spin–orbit shift from r²SCAN in VASP, lined up by the atoms' potentials in each slab's middle, and followed to the interface along any field there.", "check_against_measurements": {"summary": "The valence offsets were compared with published measurements on 103 pairs, whatever face was measured, and the conduction offsets on 40, many of them derived from measured gaps. They were 0.91 and 0.93 eV off (root mean square). Half of the valence offsets were within 0.38 eV, but 19 missed by over 1 eV, and the worst by 3.9 eV. Sorted afterwards, those with a face that is said to be made neutral by a partly filled plane, or with a warning of a field, did no better than predicting no change, and those with a gap of over 6 eV were about 1.2 eV off. The work and the dipole are unchecked. About a fifth of the library was added after this comparison: most of its magnets, ordered alloys and semimetals, every crystal of over 24 atoms, and those with Pr, Nd or a noble gas.", "properties": {"valence offset": {"bar": "missed, with a mean error in a change of 0.92 eV, against a bar of 0.35 and 1.76 for predicting no change", "least_change_taken_as_resolved": "0.95 eV"}, "conduction offset": {"bar": "missed, with a mean error in a change of 0.70 eV, against a bar of 0.35 and 1.42 for predicting no change", "least_change_taken_as_resolved": "0.95 eV"}}}, "known_limit": "Our DFT code often warns that a k-mesh, which is shifted off Γ, lacks the crystal's symmetry. For 107 bulk crystals with that warning, the HSE06 gaps were within 0.1 eV of VASP's. Its effect on the slabs is untested.", "warnings": ["Nothing tests how far the two crystals would react in time, or whether this interface could be grown. Other faces, endings or oxygen contents can give very different values."], "caution": "Some of these results are doubtful; see the notes after them.", "substrate": {"formula": "Pb2O3", "space_group": "P2_1/c", "lattice_lengths_A": [7.562, 5.659, 7.824], "face": "(100)", "cells_in_the_ending": 1, "outer_planes_before_relaxing": "Pb₂O₂, O₂ at 1.4 Å, Pb₂O₂ at 2.2 Å", "on_the_relaxed_bare_face": "each element's outermost atom lies at a depth of 0.0 Å for Pb and 0.1 Å for O", "hse06_gap_eV": 1.99, "r2scan_rvv10_gap_without_spin_orbit_coupling_eV": 1.41, "spin_orbit_coupling_included": true, "bare_ionisation_energy_eV": 6.07, "bare_electron_affinity_eV": 4.09}, "film": {"formula": "GaP", "space_group": "F-43m", "lattice_lengths_A": [5.434, 5.434, 5.434], "face": "(110)", "cells_in_the_ending": 1, "outer_planes_before_relaxing": "GaP, GaP at 1.9 Å", "on_the_relaxed_bare_face": "each element's outermost atom lies at a depth of 0.0 Å for P and 0.6 Å for Ga", "note": "The lattice lengths are the unstrained crystal's, and the bare levels the strained film's.", "hse06_gap_eV": 2.21, "r2scan_rvv10_gap_without_spin_orbit_coupling_eV": 1.79, "spin_orbit_coupling_included": true, "bare_ionisation_energy_eV": 5.83, "bare_electron_affinity_eV": 3.62}, "fit": "2 cells of GaP(110) on 1 of Pb₂O₃(100), with [001] along [010], in 44.3 Å² and 120 atoms; the film is strained by +4.1% and +1.8% in the plane and −1.5% along its normal", "values": {"valence_offset_eV": 0.38, "conduction_offset_eV": 0.61, "work_of_separation_J_per_m2": 1.39, "shortest_distance_across_A": 1.58, "interface_dipole_eV": 0.14, "alignment": "staggered (type II), with the lower conduction edge in Pb₂O₃ and the higher valence edge in GaP"}, "standard_errors": {}, "definitions": {"valence_offset_eV": "The film's valence edge less the substrate's.", "conduction_offset_eV": "The film's conduction edge less the substrate's.", "work_of_separation_J_per_m2": "The energy to part the interface into two relaxed slabs, with the film still strained.", "shortest_distance_across_A": "The shortest distance between an atom of the substrate and one of the film.", "interface_dipole_eV": "How far joining raises the film's levels against the substrate's, from where a common vacuum level puts them."}, "search": ["the learned potential PET-MAD, with D3's dispersion, relaxed 32 placings, and has a work of separation of 1.41 J/m² for this one", "Pb₂O₃ ends, before relaxing and in one cell of its face, in Pb₂O₂, O₂ at 1.4 Å, Pb₂O₂ at 2.2 Å", "GaP ends, before relaxing and in one cell of its face, in GaP, GaP at 1.9 Å"], "other_endings": [], "bonding": "shortest distance across 1.58 Å (P–O, the film's atom first); contacts within 1.17 times their covalent radii and 0.7 Å of both atoms' shortest: P–O 2.3 per nm² at 1.58 Å, Ga–O 2.3 per nm² at 1.86 Å", "structure": {"cell_A": [[5.659, 0.0, 0.0], [0.0, 7.824, 0.0], [0.0, 0.0, 60.48]], "symbols": "Pb Pb O O O O Pb Pb O O O O Pb Pb O O O O Pb Pb Pb Pb O O O O Pb Pb O O O O Pb Pb O O O O Pb Pb Pb Pb O O O O Pb Pb O O O O Pb Pb O O O O Pb Pb Pb Pb O O O O Pb Pb O O O O Pb Pb O O O O Pb Pb Ga P Ga P Ga P Ga P Ga P Ga P Ga P Ga P Ga P Ga P Ga P Ga P Ga P Ga P Ga P Ga P Ga P Ga P Ga P Ga P", "substrate_atoms": 80, "positions_from_the_learned_potential_A": [[4.27, 6.91, 7.57], [4.22, 3.0, 7.57], [2.29, 7.8, 7.68], [0.54, 3.89, 7.69], [5.07, 1.15, 8.79], [3.42, 5.06, 8.79], [1.41, 4.34, 9.47], [1.42, 0.43, 9.47], [2.55, 2.39, 9.63], [0.28, 6.3, 9.63], [3.2, 7.55, 10.71], [5.29, 3.63, 10.71], [4.22, 5.57, 10.81], [4.27, 1.66, 10.81], [0.56, 0.9, 11.42], [2.26, 4.81, 11.42], [3.55, 2.05, 12.75], [4.94, 5.96, 12.75], [1.36, 2.69, 12.88], [1.47, 6.61, 12.88], [4.3, 4.28, 14.42], [4.19, 0.37, 14.42], [2.11, 4.93, 14.55], [0.72, 1.01, 14.55], [5.14, 6.1, 15.8], [3.35, 2.19, 15.8], [1.44, 1.35, 16.51], [1.39, 5.27, 16.51], [2.45, 7.21, 16.67], [0.38, 3.3, 16.67], [3.21, 4.62, 17.59], [5.28, 0.71, 17.59], [4.22, 2.66, 17.75], [4.27, 6.57, 17.75], [0.52, 5.74, 18.46], [2.31, 1.83, 18.46], [3.55, 6.91, 19.71], [4.94, 3.0, 19.71], [1.36, 7.56, 19.84], [1.47, 3.65, 19.84], [4.3, 1.32, 21.38], [4.19, 5.23, 21.38], [2.11, 1.97, 21.51], [0.72, 5.88, 21.51], [5.14, 3.14, 22.76], [3.35, 7.05, 22.76], [1.44, 6.22, 23.47], [1.39, 2.31, 23.47], [2.45, 4.26, 23.62], [0.38, 0.34, 23.62], [3.21, 1.66, 24.55], [5.28, 5.58, 24.55], [4.22, 7.52, 24.71], [4.27, 3.61, 24.71], [0.52, 2.78, 25.42], [2.31, 6.69, 25.42], [3.55, 3.95, 26.67], [4.94, 0.04, 26.67], [1.36, 4.6, 26.79], [1.47, 0.69, 26.79], [4.3, 6.18, 28.34], [4.19, 2.27, 28.34], [2.11, 6.83, 28.47], [0.72, 2.92, 28.47], [5.07, 0.11, 29.84], [3.47, 4.06, 29.79], [1.53, 3.29, 30.39], [1.36, 7.29, 30.37], [2.47, 1.32, 30.31], [0.54, 5.26, 30.86], [3.11, 6.32, 31.61], [5.52, 2.74, 31.75], [4.32, 4.55, 31.77], [4.14, 0.68, 31.88], [0.92, 0.04, 32.46], [2.51, 3.38, 32.41], [2.7, 0.15, 34.54], [5.07, 5.29, 33.74], [1.18, 2.07, 33.65], [1.69, 5.98, 33.47], [1.67, 3.57, 52.33], [0.53, 1.61, 52.91], [4.88, 1.61, 50.93], [3.49, 3.57, 50.86], [2.04, 3.57, 48.95], [0.64, 1.61, 48.98], [4.88, 1.61, 47.08], [3.49, 3.57, 47.08], [2.05, 3.57, 45.19], [0.66, 1.61, 45.19], [4.88, 1.61, 43.3], [3.49, 3.57, 43.3], [2.05, 3.57, 41.4], [0.66, 1.61, 41.4], [4.84, 1.61, 39.56], [3.49, 3.6, 39.53], [2.07, 3.62, 37.64], [0.74, 1.63, 37.75], [4.7, 1.75, 36.24], [3.3, 3.46, 35.68], [1.67, 7.48, 52.33], [0.53, 5.52, 52.91], [4.88, 5.52, 50.93], [3.49, 7.48, 50.86], [2.04, 7.48, 48.95], [0.64, 5.53, 48.98], [4.88, 5.53, 47.08], [3.49, 7.48, 47.08], [2.05, 7.48, 45.19], [0.66, 5.53, 45.19], [4.88, 5.53, 43.3], [3.49, 7.48, 43.3], [2.05, 7.48, 41.4], [0.66, 5.53, 41.4], [4.92, 5.52, 39.46], [3.49, 7.46, 39.52], [2.02, 7.43, 37.65], [0.6, 5.52, 37.46], [4.59, 5.41, 35.53], [3.53, 7.59, 35.82]], "relaxed_positions_A": [[4.27, 6.91, 7.57], [4.22, 3.0, 7.57], [2.29, 7.8, 7.68], [0.54, 3.89, 7.69], [5.07, 1.15, 8.79], [3.42, 5.06, 8.79], [1.41, 4.34, 9.47], [1.42, 0.43, 9.47], [2.55, 2.39, 9.63], [0.28, 6.3, 9.63], [3.2, 7.55, 10.71], [5.29, 3.63, 10.71], [4.22, 5.57, 10.81], [4.27, 1.66, 10.81], [0.56, 0.9, 11.42], [2.26, 4.81, 11.42], [3.55, 2.05, 12.75], [4.94, 5.96, 12.75], [1.36, 2.69, 12.88], [1.47, 6.61, 12.88], [4.3, 4.28, 14.42], [4.19, 0.37, 14.42], [2.11, 4.93, 14.55], [0.72, 1.01, 14.55], [5.14, 6.1, 15.8], [3.35, 2.19, 15.8], [1.44, 1.35, 16.51], [1.39, 5.27, 16.51], [2.45, 7.21, 16.67], [0.38, 3.3, 16.67], [3.21, 4.62, 17.59], [5.28, 0.71, 17.59], [4.22, 2.66, 17.75], [4.27, 6.57, 17.75], [0.52, 5.74, 18.46], [2.31, 1.83, 18.46], [3.55, 6.91, 19.71], [4.94, 3.0, 19.71], [1.36, 7.56, 19.84], [1.47, 3.65, 19.84], [4.3, 1.32, 21.38], [4.19, 5.23, 21.38], [2.11, 1.97, 21.51], [0.72, 5.88, 21.51], [5.14, 3.14, 22.76], [3.35, 7.05, 22.76], [1.44, 6.22, 23.47], [1.39, 2.31, 23.47], [2.45, 4.26, 23.62], [0.38, 0.34, 23.62], [3.21, 1.66, 24.55], [5.28, 5.58, 24.55], [4.22, 7.52, 24.71], [4.27, 3.61, 24.71], [0.52, 2.78, 25.42], [2.31, 6.69, 25.42], [3.55, 3.95, 26.67], [4.94, 0.04, 26.67], [1.36, 4.6, 26.79], [1.47, 0.69, 26.79], [4.3, 6.18, 28.34], [4.19, 2.27, 28.34], [2.11, 6.83, 28.47], [0.72, 2.92, 28.47], [5.06, 0.12, 29.85], [3.48, 4.06, 29.76], [1.53, 3.29, 30.38], [1.36, 7.31, 30.37], [2.48, 1.34, 30.31], [0.54, 5.27, 30.84], [3.11, 6.33, 31.58], [5.51, 2.74, 31.71], [4.32, 4.56, 31.74], [4.14, 0.69, 31.89], [0.9, 0.04, 32.43], [2.51, 3.4, 32.38], [2.57, 0.12, 34.58], [5.07, 5.27, 33.72], [1.18, 2.07, 33.63], [1.68, 5.97, 33.44], [1.67, 3.55, 52.33], [0.53, 1.59, 52.91], [4.87, 1.59, 50.93], [3.49, 3.55, 50.87], [2.04, 3.55, 48.96], [0.63, 1.6, 48.98], [4.88, 1.6, 47.08], [3.48, 3.55, 47.08], [2.05, 3.55, 45.19], [0.65, 1.6, 45.19], [4.88, 1.6, 43.3], [3.48, 3.55, 43.3], [2.05, 3.55, 41.4], [0.65, 1.6, 41.4], [4.84, 1.6, 39.55], [3.48, 3.58, 39.52], [2.05, 3.6, 37.62], [0.74, 1.6, 37.73], [4.68, 1.71, 36.22], [3.3, 3.44, 35.65], [1.67, 7.46, 52.33], [0.53, 5.5, 52.91], [4.87, 5.5, 50.93], [3.49, 7.46, 50.87], [2.04, 7.46, 48.96], [0.63, 5.51, 48.98], [4.88, 5.51, 47.08], [3.48, 7.46, 47.08], [2.05, 7.46, 45.19], [0.65, 5.51, 45.19], [4.88, 5.51, 43.3], [3.48, 7.46, 43.3], [2.05, 7.46, 41.4], [0.65, 5.51, 41.4], [4.91, 5.5, 39.46], [3.49, 7.44, 39.53], [2.03, 7.4, 37.66], [0.58, 5.5, 37.44], [4.59, 5.39, 35.5], [3.49, 7.56, 35.8]], "largest_force_eV_per_A": 0.054}, "notes_on_the_results": {"warnings": ["The joined cell has rearranged, moving an atom of O in Pb₂O₃ by 1.6 Å, and another search could end elsewhere."]}, "run_times": ["structure search with the learned potential PET-MAD and D3 (120 atoms): 162 s on 16 vCPUs (Intel Xeon).", "r²SCAN+rVV10 potentials and edges of a bulk crystal in our DFT code, 2 runs (2 to 20 atoms): 3 to 25 s each on 16 vCPUs (AMD EPYC, Intel Xeon).", "HSE06 band edges of a bulk crystal in our DFT code (20 atoms): 13 s on 60 vCPUs (AMD EPYC).", "HSE06 band edges of a bulk crystal in our DFT code (2 atoms): 8 s on 16 vCPUs (Intel Xeon).", "r²SCAN+rVV10 relaxation of a slab in our DFT code, 3 runs (40 to 120 atoms): 22 to 410 s each on 16 vCPUs (AMD EPYC, Intel Xeon).", "r²SCAN+rVV10 single point of a slab in our DFT code, 3 runs (40 to 120 atoms): 44 to 387 s each on 16 vCPUs (AMD EPYC, Intel Xeon)."]}